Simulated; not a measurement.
{"series": "Solutes and the host's own atoms diffusing along the Σ3 (111)[1-10] symmetric tilt boundary of Ta (bcc)", "what_changes": "the moving element", "about": "These values are gathered from the members' own records, and the series may have further members that aren't given here. A pair of members is compared in the methods that have both. The methods disagree on it if two put it in opposite orders, each by more than any stated margin, and it's otherwise too close to tell if one is within that margin. Signs are counted likewise. A percentage is null where the mean size is within the margin. Agreement between methods doesn't show that they're right.", "quantities": [{"quantity": "activation energy in the easiest direction, in eV", "methods_and_checks": [{"for": ["H", "C", "N", "O", "F", "Si", "Ar", "Cu", "Ta's own atoms"], "about": "r²SCAN forms and saddles in the DFT code, from a learned potential's search, with the other methods as single points on those structures, scaled to their own lattices. They're at 0 K, with one defect in a small periodic cell. Each activation energy counts from the lowest state in its own cell, so a boundary that binds the mover can have a higher one than the crystal and still carry more. H, B, C, N and O were made to travel only as interstitials. This sort missed its lab check, of activation energies in metals. Differences between guests in one metal were off by 0.41 eV, or 148% of their measured size. Differences between metals' self-diffusion were off by 0.50 eV, or 54% of their measured size. Most guests' measurements are of the triple product, which includes segregation, and were compared with the route's top over the guest in the perfect crystal. The median of three of our higher-energy boundaries stood for a polycrystal. Each was taken in its easiest direction, though a real polycrystal needs the harder ones too."}, {"for": ["Co"], "about": "r²SCAN forms and saddles in the DFT code, from a learned potential's search, with the other methods as single points on those structures, scaled to their own lattices. They're at 0 K, with one defect in a small periodic cell. Each activation energy counts from the lowest state in its own cell, so a boundary that binds the mover can have a higher one than the crystal and still carry more. H, B, C, N and O were made to travel only as interstitials. This sort missed its lab check, of activation energies in metals. Differences between guests in one metal were off by 0.41 eV, or 148% of their measured size. Differences between metals' self-diffusion were off by 0.50 eV, or 54% of their measured size. Most guests' measurements are of the triple product, which includes segregation, and were compared with the route's top over the guest in the perfect crystal. The median of three of our higher-energy boundaries stood for a polycrystal. Each was taken in its easiest direction, though a real polycrystal needs the harder ones too."}], "agreement": {"margin": 0.05, "PBEsol against r²SCAN": {"on_each_pair's_order": {"agree": 44, "disagree": 0, "too_close_to_tell": 1}, "mean_difference": -0.07, "mean_absolute_difference_as_percent_of_the_mean_size": 4.3}, "RPBE against r²SCAN": {"on_each_pair's_order": {"agree": 41, "disagree": 2, "too_close_to_tell": 2}, "mean_difference": -0.145, "mean_absolute_difference_as_percent_of_the_mean_size": 8.2}}}, {"quantity": "segregation energy of the lowest state, in eV (negative where it's bound)", "methods_and_checks": [{"for": ["H", "C", "N", "O", "F", "Si", "Ar", "Cu"], "about": "r²SCAN forms and saddles in the DFT code, from a learned potential's search, with the other methods as single points on those structures, scaled to their own lattices. They're at 0 K, with one defect in a small periodic cell. Each activation energy counts from the lowest state in its own cell, so a boundary that binds the mover can have a higher one than the crystal and still carry more. H, B, C, N and O were made to travel only as interstitials. This sort missed its lab check, of activation energies in metals. Differences between guests in one metal were off by 0.41 eV, or 148% of their measured size. Differences between metals' self-diffusion were off by 0.50 eV, or 54% of their measured size. Most guests' measurements are of the triple product, which includes segregation, and were compared with the route's top over the guest in the perfect crystal. The median of three of our higher-energy boundaries stood for a polycrystal. Each was taken in its easiest direction, though a real polycrystal needs the harder ones too."}, {"for": ["Co"], "about": "r²SCAN forms and saddles in the DFT code, from a learned potential's search, with the other methods as single points on those structures, scaled to their own lattices. They're at 0 K, with one defect in a small periodic cell. Each activation energy counts from the lowest state in its own cell, so a boundary that binds the mover can have a higher one than the crystal and still carry more. H, B, C, N and O were made to travel only as interstitials. This sort missed its lab check, of activation energies in metals. Differences between guests in one metal were off by 0.41 eV, or 148% of their measured size. Differences between metals' self-diffusion were off by 0.50 eV, or 54% of their measured size. Most guests' measurements are of the triple product, which includes segregation, and were compared with the route's top over the guest in the perfect crystal. The median of three of our higher-energy boundaries stood for a polycrystal. Each was taken in its easiest direction, though a real polycrystal needs the harder ones too."}], "agreement": {"margin": 0.05, "PBEsol against r²SCAN": {"on_each_pair's_order": {"agree": 35, "disagree": 0, "too_close_to_tell": 1}, "mean_difference": -0.00889, "mean_absolute_difference_as_percent_of_the_mean_size": 7.9}, "RPBE against r²SCAN": {"on_each_pair's_order": {"agree": 33, "disagree": 0, "too_close_to_tell": 3}, "mean_difference": 0.0433, "mean_absolute_difference_as_percent_of_the_mean_size": 5.5}}}, {"quantity": "activation energy in the easiest direction less the perfect crystal's, in eV"}, {"quantity": "activation energy of that mover's dilute flux in the easiest direction less the perfect crystal's, in eV (with the segregation energy counted)"}]}